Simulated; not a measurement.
{"property": "local vibrational modes of a defect", "host": "monoclinic HfO₂", "formula": "HfO2", "defect": "Mg on a site of Hf paired with an interstitial H", "symbol": "Mg_Hf–H_i", "charge": "-1", "space_group_of_the_host": "P2_1/c", "series": ["Local modes of an interstitial H paired with another defect, in monoclinic HfO₂", "Local modes of Mg_Hf–H_i in monoclinic HfO₂, by charge", "Local modes of Mg_Hf–H_i(-1) across hosts"], "method": "Every value is calculated by DFT, and not measured, in the plane-wave PAW program VASP 6.6.1, and is in the meta-GGA r²SCAN unless it's under another method's name. The cell has 96 sites, on the lattice of r²SCAN in our DFT code, with one mean-value k-point, a cutoff of 500 eV and the PAW files H_GW, Hf_sv_GW, Mg and O_GW_new. Its charge has a uniform background, and its forces no correction for that. Each run began with a rough one in PBEsol, from neutral atoms, whose mismatch in charge can set off a BRMIX warning there. The form and spin that it starts from were the lowest at this charge in HSE06, in a search of many sites, shapes and spins in our DFT code, on an earlier build, in which this charge is stable for some Fermi levels. That leaves out states whose carrier spreads into the host's bands. Such a search misses a lower form in about 4% of cases. r²SCAN relaxed that start, and moved the light atom (H#1) by ±0.02 Å along three axes. The other force constants began as the perfect supercell's in r²SCAN, with guessed springs for new bonds. Those that a local mode needs were then calculated, by further moves along it, until at least 95% of it lay along calculated moves. That analysis is by our own code. To compare methods, the screened hybrid HSE06 and the GGAs PBEsol and RPBE were each set to relax the defect in that cell, and to move it there along the highest of those modes, up to three (only the highest of a degenerate set), allowing for a small change in their shape. All keep that one lattice. Each method's own would change its values. A stretch's anharmonic levels solve Schrödinger's equation on r²SCAN's curve along that mode alone. That leaves out its coupling to bends, rotation and the neighbours' own motion, which matters most for H between two atoms or in a strong hydrogen bond. There is no dispersion term, spin–orbit coupling, temperature or zero-point expansion of the lattice.", "lab_check": "For modes of H, r²SCAN passed a check against 43 measured lines, mostly stretches, in Si, Ge, III–V and II–VI compounds and oxides. Taking the anharmonic fundamental where one is given, it was 3.3% off on average and 12% at worst, and its changes between defects in one host were 15% off, with the right sign in all 61 that were over 3%. Ten of those stretches have only a harmonic value, which was 5% too high on average. With the same anharmonic shifts, HSE06 was about 4% off (mostly too high), PBEsol 6% (mostly too low) and RPBE 3%. Over both H and heavier atoms, 45 isotope shifts were 4.6% off. Most of the measured lines were read in abstracts, reviews and tables, and no mode in a gap of the host's bands was among them.", "known_error": "In 95 defects in oxides, nitrides and other crystals with wide gaps, a cell of about twice this size changed local modes by 0.5% on average and 2.6% at most, but for one that relaxed otherwise. A 2×2×2 k-mesh changed those of about 120 defects by 0.2% on average and 3% at most. Harder PAW files at 950 eV changed 115 defects' modes by 0.5% on average and 7% at most. Moving every atom changed three defects' by at most 0.2%. A mode near a band's edge can count as local in one cell and not in another, and one can be missed if it's weakly localised, above all in a gap, or if it lies mostly on a displaced neighbour. Under 1,000 cm⁻¹ HSE06's values, which come from its forces, are now and then rough. ", "definitions": "A local mode here lies outside the perfect crystal's phonon bands (over 1% above their top, or in a gap and 2.5% clear of them), and has at least 30% of its kinetic energy on the light atoms and their neighbours. The defect's other atoms may have modes of their own, which are given apart, and only where they were calculated and lie over 2% above the bands. The point group is that of the atoms within about 3 Å of the defect, to 0.05 Å. Modes that it makes degenerate are given as one, at their mean, since the cell's shape and its k-points can split them, and can lower the point group too. Wavenumbers are harmonic unless they're called anharmonic, and are for each element's commonest isotope. Whether a mode shows in infrared absorption or Raman scattering isn't calculated. A light atom's force constants and own wavenumbers are with every other atom held, along its three principal axes, and aren't lines of a spectrum. Its quartiles are those of the wavenumbers among which its kinetic energy along that axis is shared once all atoms move. Inside the host's bands these are rough, since they rest mostly on the perfect crystal's force constants, and are no sharp lines. A small v is a vacancy.", "notes": ["In the run with a net spin of 2 μB the energy stopped changing before the density was self-consistent, so that energy is rough."], "structure_in_r²SCAN": {"shape": "One Mg lies on a 7-fold site of Hf, with 7 O at 2.08 to 2.48 Å and 1 H at 2.09 Å. One H lies between the sites, with 1 O at 0.99 Å. Those two atoms are 2.09 Å apart.", "point_group": "C1", "atoms_Å": {"H#1": "0.000 0.000 0.000", "O#2": "0.438 0.889 0.057", "Mg#3": "1.812 -0.652 -0.812", "Hf#4": "-1.264 2.142 -0.218", "O#5": "-0.088 -1.491 -0.852", "O#6": "0.975 0.129 -2.608"}, "largest_force_left_eV/Å": 0.01}, "electrons_in_r²SCAN": {"net_spin_μB": 0, "least_gap_within_one_spin_at_the_k_point_eV": 4.8, "energies_of_other_net_spins_above_it_unrelaxed_eV": {"2 μB": 4.81}}, "top_of_the_host's_phonon_bands_in_r²SCAN": "820 cm⁻¹, from the force constants of a perfect cell of 144 sites. Those lack the long-range field of the longest longitudinal optical waves, which may lie higher, or in a gap. Without that field a gap among the optical bands can also close, and a mode in it then isn't listed.", "local_modes": [{"r²SCAN_wavenumber_cm⁻¹": 3172, "degeneracy": 1, "lies": "287% above the host's phonon bands", "motion": "It mainly stretches O#2–H#1.", "shares_of_its_kinetic_energy": {"H#1": 0.94, "O#2": 0.06}, "moves_for_a_longest_of_1": {"H#1": "-0.47 -0.88 0.00", "O#2": "0.03 0.06 0.00"}, "changes_of_bonds_with_those_moves": {"H#1–O#2": 1.06, "H#1–Mg#3": 0.14, "H#1–Hf#4": 0.52}, "isotopes_in_r²SCAN": [{"change": "D in place of H at H#1", "wavenumber_cm⁻¹": 2313, "shift_cm⁻¹": -859.0, "ratio_of_H's_to_D's": 1.371}, {"change": "¹⁸O in place of ¹⁶O at O#2", "wavenumber_cm⁻¹": 3161, "shift_cm⁻¹": -10.8}], "anharmonic_in_r²SCAN": {"fundamental_cm⁻¹": "not given, as the stretch pulls on the neighbours too hard for one coordinate to describe it, which makes its harmonic value rough too", "change_in_O#2–H#1_in_Å_and_energy_in_eV": ["-0.269 2.872", "-0.134 0.467", "0.000 0.000", "0.134 0.220", "0.269 0.618", "0.403 0.976", "0.538 1.229", "0.672 1.379"]}, "by_method_cm⁻¹": {"r²SCAN": 3172, "HSE06": 3298, "PBEsol": 2779, "RPBE": 2937}, "methods'_range_as_%_of_their_mean": 17.0}, {"r²SCAN_wavenumber_cm⁻¹": 1175, "degeneracy": 1, "lies": "43% above the host's phonon bands", "motion": "H#1 moves across its bond to O#2: a bend, or wag.", "shares_of_its_kinetic_energy": {"H#1": 0.97}, "moves_for_a_longest_of_1": {"H#1": "-0.88 0.47 0.03"}, "changes_of_bonds_with_those_moves": {"H#1–Mg#3": 0.94, "H#1–Hf#4": -0.85}, "isotopes_in_r²SCAN": [{"change": "D in place of H at H#1", "wavenumber_cm⁻¹": 850, "shift_cm⁻¹": -325.0, "ratio_of_H's_to_D's": 1.383}], "by_method_cm⁻¹": {"r²SCAN": 1175, "HSE06": 1179, "PBEsol": 1213, "RPBE": 1215}, "methods'_range_as_%_of_their_mean": 3.4}, {"r²SCAN_wavenumber_cm⁻¹": 836, "degeneracy": 1, "lies": "2% above the host's phonon bands, but so near them that the longest longitudinal optical waves, which the cell lacks, may reach it", "motion": "H#1 moves across its bond to O#2: a bend, or wag.", "shares_of_its_kinetic_energy": {"H#1": 0.48, "O#6": 0.21, "O#5": 0.1, "O#2": 0.06}, "moves_for_a_longest_of_1": {"H#1": "0.03 -0.06 1.00", "O#2": "-0.04 -0.01 -0.08", "O#5": "0.04 0.09 -0.05", "O#6": "-0.12 -0.11 0.04"}, "changes_of_bonds_with_those_moves": {"H#1–Mg#3": 0.36, "H#1–Hf#4": 0.15}, "isotopes_in_r²SCAN": [{"change": "D in place of H at H#1", "no_value": "It then mixes with other modes, or no longer counts as local."}, {"change": "¹⁸O in place of ¹⁶O at O#6", "wavenumber_cm⁻¹": 829, "shift_cm⁻¹": -7.0}], "by_method_cm⁻¹": {"r²SCAN": 836, "HSE06": 840, "PBEsol": 874, "RPBE": 861}, "methods'_range_as_%_of_their_mean": 4.4}], "light_atoms_in_r²SCAN": [{"atom": "H#1", "neighbours_Å": {"O#2": 0.993, "Mg#3": 2.09, "Hf#4": 2.497}, "nearest_N_O_or_F_that_it_faces": "O#5, at 1.72 Å from it and 2.60 Å from O#2, with an angle of 146° at the H", "principal_axes": [{"axis": "-0.47 -0.88 0.00", "force_constant_eV/Å²": 35.0, "own_wavenumber_cm⁻¹": 3074, "quartiles_cm⁻¹": [3170, 3170, 3170]}, {"axis": "-0.88 0.47 0.03", "force_constant_eV/Å²": 4.97, "own_wavenumber_cm⁻¹": 1158, "quartiles_cm⁻¹": [1170, 1170, 1170]}, {"axis": "0.03 -0.01 1.00", "force_constant_eV/Å²": 2.1, "own_wavenumber_cm⁻¹": 753, "quartiles_cm⁻¹": [700, 800, 840]}], "harmonic_zero_point_energy_saved_by_D_meV": 88}], "bonds_by_method_Å": {"H#1–O#2": {"r²SCAN": 0.993, "HSE06": 0.986, "PBEsol": 1.023, "RPBE": 1.008}, "H#1···O#5": {"r²SCAN": 1.72, "HSE06": 1.737, "PBEsol": 1.618, "RPBE": 1.646}}, "host_crystal": {"primitive_cell_Å": ["5.1136 0.0000 -0.0068", "0.0000 5.1816 0.0000", "-0.8647 0.0000 5.2237"], "supercell_matrices": {"96 sites": [[0, 0, -2], [2, 0, 1], [-1, -2, 0]]}}, "run_times": ["r²SCAN relaxation, force constants and local modes, in VASP, in the small cell (97 atoms): 3,882 s on 16 vCPUs (AMD EPYC).", "HSE06 relaxation and displacements, in VASP, in the small cell (97 atoms): 6,375 s on 32 vCPUs (AMD EPYC).", "PBEsol relaxation and displacements, in VASP, in the small cell (97 atoms): 929 s on 16 vCPUs (AMD EPYC).", "RPBE relaxation and displacements, in VASP, in the small cell (97 atoms): 1,479 s on 16 vCPUs (AMD EPYC).", "r²SCAN single point at another spin, in VASP, in the small cell (97 atoms): 209 s on 32 vCPUs (AMD EPYC)."]}